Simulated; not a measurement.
{"property": "the segregation of a surface solute to a step, and its effect on the step's energy", "crystal": "hcp Ru", "terrace": "(0001)", "step": "the A step (close-packed, with a square microfacet)", "guest": "W", "series": ["Solutes at the A step (close-packed, with a square microfacet) on Ru(0001), by the guest", "W as a solute at steps, by the surface and its step"], "method": "Plane-wave PAW DFT in VASP 6.6.1, in r²SCAN+rVV10, PBEsol and RPBE, with the datasets Ru and W_sv (made for PBE), a cutoff of 400 eV and 0.3 eV of first-order Methfessel–Paxton smearing, from which the energies are extrapolated to none. In rVV10, b is 11.95. PBEsol relaxed the atoms, keeping their symmetry, until no force passed 0.020 eV/Å, with rough real-space projectors and 5 k-points in the whole zone. Each method's energy is a single point on that structure, stretched to the method's own bulk lattice, on 9 k-points in PBEsol and as dense a mesh in the others. The guest began with 6 μB (shared over all its dataset's valence electrons) in every run, with collinear spins, from a density without spin. The guest's moment is that within its PAW sphere. There is no spin–orbit, zero-point or thermal term. No reconstruction was tried, though some real faces and edges have one. The slab is a (01-19) vicinal face of 138 atoms, about 5 layers thick with its lowest 69 atoms held, whose terraces are 10.5 Å wide on average, between A and B steps in turn. It has one guest in each 8.1 Å along the steps. All sites share that cell and k-mesh, and the single points have a dipole correction.", "definitions": "The guest took the place of one Ru atom in the top layer: in the terrace's middle, in the step's edge, or in its foot, which is the lower terrace's first bare row. It was also added against the step, where the next row would begin, and in each sort of hollow in the terrace's middle. Those slabs have one more Ru atom, which is counted at the bulk metal's energy, as if it came from a kink. Deeper sites, kinks and pairs of guests weren't tried, and any of them may lie lower. The binding is the lowest energy in the terrace's middle less the lowest at the step, so a positive one means that the guest gathers at steps. The ratio of occupancies is the Boltzmann factor of that alone, for dilute guests in equilibrium. The change in the step's energy is for moving one guest from the terraces to each 8.1 Å of step. Distances are PBEsol's, with the edge and the terrace's plane taken at the unrelaxed sites, and neighbours' coordinates are along the step, across it towards the lower terrace, and up from the terrace. A change in the work function is from the clean slab's, is converged only to about 0.04 eV, and is left out where a run's density hadn't settled enough for that.", "known_errors": "This method missed our check against 30 observations of whether a guest gathers at steps, which asked it to beat always guessing steps. The sign of r²SCAN+rVV10's binding was right in 27 of the 29 that it was run on, and PBEsol's and RPBE's in 28 of 30, exactly as many as by that guess. Every wrong sign was that of a binding within about 0.06 eV of zero, and r²SCAN+rVV10's for Fe in Pt compared unlike magnetic states. The test is weak: only two of the observed guests stay on terraces, several were seen as rows and not as single atoms, and it doesn't test the binding's size. Those counts are for our usual k-mesh. On a denser one, r²SCAN+rVV10's binding of S on Cu(100) goes from just under zero to 0.02 eV, which makes that sign wrong too. The cell's size is the largest numerical error that we found. In PBEsol tests of guests on Cu, Mo and Ru, terraces about 1.5 times as wide moved the binding by 0.01 to 0.12 eV, which is 5 to 40% of those over 0.1 eV. From five to seven layers, that of Cu in Mo ranged from 0.30 to 0.35 eV. From five to eight, that of In in Cu fell from 0.13 to 0.09 eV, though on a denser k-mesh only from 0.11 to 0.10. Denser meshes moved four guests' bindings by at most 0.02 eV (17%), but that of S on a thinner slab of Cu(100) from 0.03 to 0.06 eV. For 40 guests on Cu and Ag that we chose for their sensitivity to the mesh, one 1.4 times as dense each way as our usual one moved the bindings by a median of 0.03 eV and by at most 0.05 eV, and those over 0.1 eV by 4 to 30%. On Al, a mesh 1.7 times as dense each way as our usual one moved them by up to 0.05 eV, which took that of Ag from 0.25 to 0.20 eV (20%). Relaxing in each method moved those of In and O on Cu, which have no spin, by under 0.01 eV (5%). In r²SCAN+rVV10 it lowered that of Mo in Cu, whose moment differs between methods, by 0.03 eV (19%). Randomly moved starts found no lower site in four cases.", "binding_to_the_step_eV": {"r²SCAN+rVV10": 0.27, "PBEsol": 0.24, "RPBE": 0.26}, "agreement": "The methods agree on its sign, and their range is 11% of their mean.", "energies_relative_to_that_in_the_terrace_eV": {"in the edge": {"r²SCAN+rVV10": 0.25, "PBEsol": 0.24, "RPBE": 0.27}, "in the foot": {"r²SCAN+rVV10": -0.27, "PBEsol": -0.24, "RPBE": -0.26}, "added against the step": {"r²SCAN+rVV10": 0.52, "PBEsol": 0.54, "RPBE": 0.52}, "added on the terrace": {"r²SCAN+rVV10": 1.92, "PBEsol": 1.96, "RPBE": 1.73}}, "lowest_at_the_step": {"r²SCAN+rVV10": "in the foot", "PBEsol": "in the foot", "RPBE": "in the foot"}, "check_of_the_k_mesh": "On the relaxations' mesh, which is about 1.5 times as coarse each way, PBEsol's binding changes by +9 meV (4%), and its energies relative to the terrace by up to 17 meV. The values' own mesh usually errs by much less.", "log10_of_the_ratio_of_the_best_step_site's_occupancy_to_the_best_terrace_site's": {"25 °C": {"r²SCAN+rVV10": 4.5, "PBEsol": 4.1, "RPBE": 4.4}, "200 °C": {"r²SCAN+rVV10": 2.9, "PBEsol": 2.6, "RPBE": 2.7}, "400 °C": {"r²SCAN+rVV10": 2.0, "PBEsol": 1.8, "RPBE": 1.9}}, "change_in_the_step's_energy_at_this_coverage_meV_per_ang": {"r²SCAN+rVV10": -33, "PBEsol": -30, "RPBE": -32}, "clean_A_and_B_steps_mean_energy_from_thicker_slabs_meV_per_ang": {"r²SCAN+rVV10": 229, "PBEsol": 230, "RPBE": 187}, "sites": [{"site": 1, "place": "in the terrace", "nearest_atoms": "3 Ru beneath the surface at 2.57 Å and 6 Ru of the terrace at 2.70 to 2.73 Å", "above_the_terrace's_plane_ang": -0.05, "energy_relative_to_that_in_the_terrace_eV": {"r²SCAN+rVV10": 0.0, "PBEsol": 0.0, "RPBE": 0.0}, "change_in_the_work_function_eV": {"PBEsol": -0.01}, "moment_muB": {"r²SCAN+rVV10": 0.0, "PBEsol": 0.0, "RPBE": 0.0}, "neighbours_from_the_guest_ang": ["Ru 0.00 -1.55 -2.05", "Ru 1.34 0.78 -2.05", "Ru -1.34 0.78 -2.05", "Ru 2.70 -0.01 0.00", "Ru -2.70 -0.01 0.00", "Ru 1.35 -2.34 0.00", "Ru -1.35 -2.34 0.00", "Ru 1.33 2.39 -0.03", "Ru -1.33 2.39 -0.03"]}, {"site": 2, "place": "in the edge", "nearest_atoms": "2 Ru beneath the surface at 2.50 Å, 1 Ru of the foot at 2.50 Å, 2 Ru of the edge at 2.69 Å and 2 Ru of the terrace at 2.70 Å", "beyond_the_edge_ang": -0.01, "above_the_edge_ang": -0.17, "energy_relative_to_that_in_the_terrace_eV": {"r²SCAN+rVV10": 0.25, "PBEsol": 0.24, "RPBE": 0.27}, "change_in_the_work_function_eV": {"PBEsol": -0.03}, "moment_muB": {"r²SCAN+rVV10": 0.0, "PBEsol": 0.0, "RPBE": 0.0}, "neighbours_from_the_guest_ang": ["Ru 0.00 1.62 -1.90", "Ru -1.35 -0.78 -1.96", "Ru 1.35 -0.78 -1.96", "Ru 2.68 -0.11 0.09", "Ru -2.68 -0.11 0.09", "Ru -1.34 -2.34 0.09", "Ru 1.34 -2.34 0.09"]}, {"site": 3, "place": "in the foot", "nearest_atoms": "1 Ru of the edge at 2.56 Å, 5 Ru beneath the surface at 2.68 to 2.75 Å, 2 Ru of the foot at 2.68 Å and 2 Ru of the terrace at 2.70 Å", "beyond_the_edge_ang": 1.59, "above_the_edge_ang": -2.03, "energy_relative_to_that_in_the_terrace_eV": {"r²SCAN+rVV10": -0.27, "PBEsol": -0.24, "RPBE": -0.26}, "change_in_the_work_function_eV": {"PBEsol": 0.0}, "moment_muB": {"r²SCAN+rVV10": 0.0, "PBEsol": 0.0, "RPBE": 0.0}, "neighbours_from_the_guest_ang": ["Ru 0.00 -1.68 1.93", "Ru 1.34 0.74 -2.19", "Ru -1.34 0.74 -2.19", "Ru 0.00 -1.57 -2.17", "Ru 2.68 -0.02 -0.06", "Ru -2.68 -0.02 -0.06", "Ru 1.34 2.33 -0.14", "Ru -1.34 2.33 -0.14", "Ru -1.36 -2.39 -0.09", "Ru 1.36 -2.39 -0.09"]}, {"site": 4, "place": "added against the step", "nearest_atoms": "2 Ru of the foot at 2.40 Å, 1 Ru of the terrace at 2.56 Å and 2 Ru of the edge at 2.62 Å", "beyond_the_edge_ang": 2.18, "above_the_edge_ang": -0.24, "energy_relative_to_that_in_the_terrace_eV": {"r²SCAN+rVV10": 0.52, "PBEsol": 0.54, "RPBE": 0.52}, "change_in_the_work_function_eV": {"PBEsol": -0.1}, "moment_muB": {"r²SCAN+rVV10": 0.0, "PBEsol": 0.0, "RPBE": 0.0}, "neighbours_from_the_guest_ang": ["Ru -1.40 -0.62 -1.85", "Ru 1.40 -0.62 -1.85", "Ru 0.00 1.76 -1.86", "Ru 1.32 -2.25 0.15", "Ru -1.32 -2.25 0.15"]}, {"site": 5, "place": "added on the terrace, in an hcp hollow", "nearest_atoms": "3 Ru of the terrace at 2.34 Å", "above_the_terrace's_plane_ang": 1.68, "energy_relative_to_that_in_the_terrace_eV": {"r²SCAN+rVV10": 1.92, "PBEsol": 1.96, "RPBE": 1.73}, "change_in_the_work_function_eV": {"PBEsol": -0.3}, "moment_muB": {"r²SCAN+rVV10": 0.0, "PBEsol": 0.0, "RPBE": 0.0}, "neighbours_from_the_guest_ang": ["Ru 0.00 -1.67 -1.63", "Ru 1.42 0.84 -1.66", "Ru -1.42 0.84 -1.66"]}, {"site": 6, "place": "added on the terrace, in an fcc hollow", "nearest_atoms": "3 Ru of the terrace at 2.33 to 2.34 Å", "above_the_terrace's_plane_ang": 1.68, "energy_above_this_place's_lowest_in_the_relaxations_eV": {"PBEsol": 0.46}, "moment_muB": {"PBEsol": 0.0}}], "clean_slab_in_PBEsol": {"work_function_eV": 4.86, "atom_of_the_terrace": {"neighbours_within_3.1_ang": 9, "filled_d_states'_centre_relative_to_the_Fermi_level_eV": -2.71}, "atom_of_the_foot": {"neighbours_within_3.1_ang": 10, "filled_d_states'_centre_relative_to_the_Fermi_level_eV": -2.84}, "atom_of_the_edge": {"neighbours_within_3.1_ang": 7, "filled_d_states'_centre_relative_to_the_Fermi_level_eV": -2.55}}, "bulk_lattices_ang": {"r²SCAN+rVV10": {"a": 2.701, "c": 4.253}, "PBEsol": {"a": 2.687, "c": 4.235}, "RPBE": {"a": 2.728, "c": 4.299}}, "run_times": ["r²SCAN+rVV10 fit of a bulk lattice, in VASP (2 atoms): 517 s on 16 vCPUs (AMD EPYC).", "PBEsol fit of a bulk lattice, in VASP (2 atoms): 189 s on 16 vCPUs (AMD EPYC).", "RPBE fit of a bulk lattice, in VASP (2 atoms): 158 s on 16 vCPUs (AMD EPYC).", "PBEsol relaxation of a slab, in VASP, 10 runs (46 to 139 atoms): 730 to 7,543 s each on 32 vCPUs (AMD EPYC, Intel Xeon).", "PBEsol relaxation of a slab, in VASP, which ended unfinished, 4 runs (138 to 139 atoms): 7,952 to 16,855 s each on 32 vCPUs (AMD EPYC).", "PBEsol single point of a slab, in VASP, 10 runs (138 to 139 atoms): 2,370 to 5,589 s each on 32 vCPUs (AMD EPYC, Intel Xeon).", "r²SCAN+rVV10 single point of a slab, in VASP, 8 runs (138 to 139 atoms): 3,849 to 14,369 s each on 32 vCPUs (AMD EPYC).", "RPBE single point of a slab, in VASP, 8 runs (138 to 139 atoms): 2,860 to 6,294 s each on 32 vCPUs (AMD EPYC, Intel Xeon)."]}